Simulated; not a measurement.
{"formula": "AuNp2I8", "space_group": "P-1", "property": "magnetic ordering temperature, exchange couplings and magnons", "method": {"name": "r²SCAN linear response, with a classical Monte Carlo", "program": "The DFT code and UppASD 6.0.2", "known_error": "Our tests had too few crystals with such spins to give its error, but a weak ferromagnet's temperature can be over ten times too high."}, "notes": ["These values belong to the calculated collinear order, which may well not be the real one, and another order would have others.", "The spins are turned slightly, with all the electrons free to relax, and the energy is mapped on E = −Σ J e·e over pairs of unit vectors, so a positive J favours parallel spins.", "The response is on a k-mesh of 210 points, with 122 empty bands and a smearing of 0.1 eV.", "The Curie–Weiss temperature is much rougher than an ordering temperature, and can have the wrong sign where couplings compete.", "The remaining notes are on the crystal's structure and ground state.", "A partly filled 5f shell has several states in r²SCAN, and a calculation can end in one that is up to 0.1 eV per atom above the lowest, with another gap and another ranking of the magnetic orders.", "The ground state's moments on neptunium are the spins alone, without the orbital moments that spin–orbit coupling brings. The real moments on neptunium, and their order, may be quite different, or they may vanish.", "r²SCAN puts the filled 5f levels of neptunium too high and the empty ones too low, which can close a gap, and then makes its magnetic order unreliable.", "Without a U, r²SCAN+rVV10 can turn an insulating oxide or halide with moments into a metal.", "r²SCAN+rVV10 can give a metal moments that are too large, or that the real one lacks, and can choose the wrong order."], "caution": "Some of these results are doubtful; see the notes after them.", "values": {"curie_temperature_K": null}, "structure": {"cell": {"a": 7.653, "b": 7.455, "c": 9.609, "alpha": 104.16, "beta": 105.58, "gamma": 110.47}, "sites": [["Au", "1a", 0, 0, 0], ["Np", "2i", 0.1781, 0.9304, 0.3549], ["I", "2i", 0.0502, 0.8037, 0.6138], ["I", "2i", 0.1776, 0.4381, 0.8802], ["I", "2i", 0.3762, 0.0997, 0.1458], ["I", "2i", 0.4388, 0.6977, 0.3745]], "relaxed_in": "r²SCAN+rVV10", "starting_structure": "a guess, made by putting other elements into another crystal's structure, and relaxing or resizing it with learned potentials"}, "ground_state": {"method": "r²SCAN+rVV10", "program": "dft", "energy_above_hull_meV_per_atom": 35, "magnetic_order": "ferromagnetic", "kind_of_order_is_decided_in_this_method": false}, "notes_on_the_results": {"notes": ["Because of the f moments of Np, none of the figures below is given as a value.", "An oxide or a halide without a gap is often a false metal, whose couplings can be far from the real crystal's.", "In this calculation it is a metal. Its spins are Np 3.50 μB, with what they induce around them. Spin–orbit coupling is left out, and the functional describes the f moments of Np badly, so what follows may be far from the truth.", "The chief couplings in meV, each with the first atom's number of such neighbours: Np–Np +33.5 (1 at 4.56 Å), +4.4 (1 at 4.57 Å), +0.43 (1 at 7.10 Å), +0.46 (1 at 7.18 Å).", "All of one atom's couplings add up to: Np +39.2 meV. The model fades them out between 7 and 14 Å, and each sum is of the faded ones, though the chief couplings are given whole.", "In the model this order is stable against every small turn, so no spiral, canting or other order lies lower.", "In a classical Monte Carlo (UppASD) it orders at 25 K, against 152 K in mean field. The Curie–Weiss temperature is +152 K.", "Magnons, by UppASD's linear spin-wave theory without anisotropy: their band is 44 meV wide, and the stiffness D of ħω = Dq² is 24 meV Å², the geometric mean of three principal values that run from 9.5 to 69. That is an exchange stiffness A of 0.15 pJ/m. The higher magnons would be broadened by the electrons' spin flips.", "The remaining notes are on the crystal's structure and ground state.", "The crystal's relaxation moved far from the starting structure.", "The magnetic order is undecided, since the lowest states are too close to rank with confidence.", "The magnetic order is in doubt, since the runs that ranked the orders may have filled the orbitals differently.", "Spin–orbit coupling takes the ground state's density of states at the Fermi level from 0.16 to 0.21 per eV per atom."]}, "run_times": {"this_property": ["r²SCAN single point (11 atoms, 48 k-points, spin-polarised, light settings): 5.5 min on 16 vCPUs (Intel Xeon).", "r²SCAN single point with exchange couplings (11 atoms, 210 k-points, spin-polarised): 56 min on 32 vCPUs (Intel Xeon).", "UppASD, classical Heisenberg Monte Carlo temperature scan with the model's ground state and spin waves (2 spins and 48 couplings per cell, supercells of some thousands of spins): 31 s on 16 vCPUs (AMD EPYC).", "Together these used 31 vCPU-hours."]}}